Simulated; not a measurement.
{"property": "how strain changes a point defect's energies", "host": "crystalline InGaZnO4 with Ga and Zn ordered", "formula": "InGaZnO4", "defect": "a vacancy of O", "symbol": "v_O", "method": "Plane-wave PAW DFT, in a supercell of 168 sites with one k-point away from Γ, Gaussian smearing of 0.01 eV and no symmetry, at 0 K and without vibrations, dispersion or spin–orbit coupling. Each charge starts from its own lowest site, structure and spin, which a search of many sites, rebonded shapes and random moves had found in r²SCAN and HSE06, without strain and with an older build. HSE06 relaxed the atoms to 0.005 eV/Å without strain, and to 0.01 at each strain of the series. DD-r²SCAN and r²SCAN each moved the atoms again, without strain. Each method has its own lattice and elastic constants, and its cutoff's middle is 510 eV in HSE06, 570 eV in DD-r²SCAN and 570 eV in r²SCAN. DD-r²SCAN is a dielectric-dependent global hybrid on r²SCAN, whose 24.7% of exact exchange is the inverse of r²SCAN's optical permittivity. Each relaxed cell was searched for lower electronic states. A strained one starts from the unstrained structure and magnetic order, so another form may come lower under strain. Dipoles come from the stress less the perfect supercell's, averaged over the defect's own symmetry. Charged formation energies have Kumagai and Oba's correction, with r²SCAN's static permittivity and its slope in the strain. Their dipoles take the band edge's own slope, in place of the program's estimated offset.", "known_error": "Against measurements, and as a share of their mean size, HSE06 missed the volumes of 12 dopants in Si, Ge, GaAs and diamond by 20% on average, the pressure shifts of 16 levels in Si, Ge, GaAs and InP by 19%, and the traceless dipoles of 6 defects in Si and diamond by 26%, with every clear sign right. Most of those levels' shifts are largely the band's own. No other host was checked, and so no oxide or nitride.", "definitions": "Strain and stress are positive in tension. The conventional cell's a lies along x and its b in the plane of x and y, and tensors are listed as xx, yy, zz, yz, xz and xy. The elastic dipole is minus the formation energy's slope in the strain, with the atoms' chemical potentials fixed. The relaxation volume is that energy's slope in the pressure, where 1 Å³ is 6.24 meV/GPa. It's the crystal's change of volume at a fixed number of sites. An atom's listed neighbours are only its nearest, and may leave out bonds that are over about a tenth longer. So these volumes and the series leave out the new site that a vacancy's atom may take elsewhere, which its formation volume and enthalpy would include. A charged defect's values depend on where its electrons go, and have the Fermi level tied to the valence band's top unless they name the conduction band. Where a strain splits either edge, dipoles and slopes take its mean, while the series takes the highest valence state and the lowest conduction one. Under biaxial strain the crystal is a film on the named plane with a free face, and under uniaxial stress a bar along the named direction with free sides, both by linear elasticity. The values hold only for the printed form and its copies under the host's symmetry. Any form on an unlike site or along an unlike bond wasn't strained, though it can lie close in energy and have slopes of the other sign.", "notes": [], "host_crystal": {"space_group": "P2/m", "a_b_c_Å": {"HSE06": [5.751, 3.292, 8.862], "DD-r²SCAN": [5.718, 3.272, 8.774], "r²SCAN": [5.758, 3.296, 8.828]}, "β_in_HSE06_degrees": 103.1, "volume_per_atom_Å3": {"HSE06": 11.67, "DD-r²SCAN": 11.42, "r²SCAN": 11.65}, "bulk_modulus_GPa": {"HSE06": 171, "DD-r²SCAN": 189, "r²SCAN": 176}, "elastic_constants_in_HSE06_GPa": {"C11": 278, "C12": 146, "C13": 133, "C15": 8, "C22": 283, "C23": 132, "C25": -10, "C33": 206, "C35": 2, "C44": 73, "C46": -11, "C55": 71, "C66": 66}, "band_gap_eV": {"HSE06": 3.03, "DD-r²SCAN": 4.2, "r²SCAN": 1.79}, "gap_under_pressure_meV_per_GPa": {"HSE06": 23.1, "DD-r²SCAN": 23.0, "r²SCAN": 19.7}, "dipole_to_add_per_unit_charge_for_the_conduction_band_in_HSE06_eV": [6.1, 8.3, 1.0, 0.0, 0.0, 0.0]}, "states": [{"charge": 2, "net_spin_μB": 0, "structure_in_HSE06": {"point_group_within_0.1_Å": "m", "in_words": "A site of O, which in the perfect crystal has 4 neighbours at a mean 2.15 Å, is empty, with 1 Ga at 2.26 Å and 3 In at 2.39 to 2.48 Å from its middle. The host's other largest moves are O by 0.68 Å and Ga by 0.31 Å.", "nearest_atoms_Å": ["Ga 0.00 0.00 2.27", "O 1.68 0.00 1.60", "In 2.10 0.00 -1.12", "In -1.03 -1.78 -1.32", "In -1.04 1.80 -1.34"]}, "elastic_dipole_eV": {"HSE06": [6.6, 0.8, 14.9, 0.0, -0.1, 0.0], "DD-r²SCAN": [6.6, 0.7, 13.8, 0.0, -0.4, 0.0], "r²SCAN": [6.6, 1.2, 13.6, 0.0, -0.8, 0.0]}, "relaxation_volume_Å3": {"HSE06": 9.0, "DD-r²SCAN": 7.3, "r²SCAN": 7.7}, "relaxation_volume_with_the_Fermi_level_at_the_conduction_band_Å3": {"HSE06": 16.4, "DD-r²SCAN": 14.7, "r²SCAN": 14.1}, "slopes_of_the_formation_energy": {"meV_per_%_of_biaxial_strain": {"(0 0 1)": {"HSE06": 118, "DD-r²SCAN": 97, "r²SCAN": 91}}, "meV_per_%_of_strain_under_uniaxial_stress": {"[1 0 0]": {"HSE06": 3, "DD-r²SCAN": -8, "r²SCAN": -7}}}}, {"charge": 0, "net_spin_μB": 0, "structure_in_HSE06": {"point_group_within_0.1_Å": "m", "in_words": "A site of O, which in the perfect crystal has 4 neighbours at a mean 2.00 Å, is empty, with 1 Ga at 1.66 Å, 2 Zn at 1.74 to 1.75 Å and 1 Ga at 2.43 Å from its middle.", "nearest_atoms_Å": ["Ga 1.62 0.00 0.35", "Zn -0.88 1.45 0.38", "Zn -0.89 -1.46 0.37", "Ga -0.02 0.00 -2.44"]}, "elastic_dipole_eV": {"HSE06": [-7.5, -7.8, -2.0, 0.0, 1.1, 0.0], "DD-r²SCAN": [-8.8, -8.9, -2.0, 0.0, 1.1, 0.0], "r²SCAN": [-8.3, -8.6, -2.4, 0.0, 1.1, 0.0]}, "relaxation_volume_Å3": {"HSE06": -4.4, "DD-r²SCAN": -4.6, "r²SCAN": -5.1}, "slopes_of_the_formation_energy": {"meV_per_%_of_biaxial_strain": {"(0 0 1)": {"HSE06": 126, "DD-r²SCAN": 151, "r²SCAN": 138}}, "meV_per_%_of_strain_under_uniaxial_stress": {"[1 0 0]": {"HSE06": 43, "DD-r²SCAN": 50, "r²SCAN": 45}}}}], "levels": [{"transition": "(+2/0)", "notes": ["These charges' lowest forms are different centres, on unlike sites. So this level and its shifts hold only if the defect can move from one to the other."], "above_the_valence_band_eV": {"HSE06": 2.57, "DD-r²SCAN": 3.07, "r²SCAN": 1.51}, "growth_of_its_distance_from_the_valence_band_meV_per_GPa": {"HSE06": -42, "DD-r²SCAN": -37, "r²SCAN": -40}, "growth_of_its_distance_from_the_conduction_band_meV_per_GPa": {"HSE06": 65, "DD-r²SCAN": 60, "r²SCAN": 60}}], "agreement_of_the_methods": "Each of the defect's volumes and slopes has 3 methods. Of the 9 that aren't close to zero, they differ on the sign of 1 (the uniaxial slope for the charge +2 on [1 0 0]), and their range is a median 15% of the largest size. They agree on the order of the charges' volumes.", "series_in_HSE06": {"hydrostatic_pressure": {"volume_change_%": [-1.5, 0.0, 1.5], "pressure_GPa": [2.68, 0.0, -2.45], "band_gap_eV": [3.092, 3.032, 2.974], "charge_+2": {"change_in_formation_energy_meV": [134, 0, -164], "the_same_at_the_conduction_band_meV": [253, 0, -281], "mean_distance_from_an_empty_site_of_O_to_its_neighbours_Å": [2.355, 2.393, 2.438]}, "charge_0": {"change_in_formation_energy_meV": [-77, 0, 64], "mean_distance_from_an_empty_site_of_O_to_its_neighbours_Å": [1.87, 1.895, 1.921]}, "(+2/0)_between_different_centres_above_the_valence_band_eV": [2.463, 2.569, 2.682]}, "biaxial_strain_on_(0 0 1)": {"strain_%": [-2.0, -1.0, 0.0, 1.0, 2.0], "stress_GPa": [-5.47, -2.64, 0.0, 2.47, 4.77], "volume_change_per_unit_strain": 0.71, "band_gap_eV": [3.303, 3.166, 3.032, 2.904, 2.783], "rise_of_the_valence_top_beyond_its_mean_slope_meV": [0, 0, 0, -1, -5], "charge_+2": {"change_in_formation_energy_meV": [-294, -135, 0, 103, 173], "the_same_at_the_conduction_band_meV": [247, 132, 0, -154, -326], "mean_distance_from_an_empty_site_of_O_to_its_neighbours_Å": [2.436, 2.414, 2.393, 2.374, 2.361]}, "charge_0": {"change_in_formation_energy_meV": [-298, -137, 0, 116, 211], "mean_distance_from_an_empty_site_of_O_to_its_neighbours_Å": [1.885, 1.89, 1.895, 1.902, 1.912]}, "(+2/0)_between_different_centres_above_the_valence_band_eV": [2.567, 2.567, 2.569, 2.575, 2.587]}, "uniaxial_stress_along_[1 0 0]": {"strain_%": [-1.0, 0.0, 1.0], "stress_GPa": [-1.73, 0.0, 1.7], "volume_change_per_unit_strain": 0.24, "band_gap_eV": [3.063, 3.032, 3.002], "charge_+2": {"change_in_formation_energy_meV": [-7, 0, 4], "the_same_at_the_conduction_band_meV": [54, 0, -57], "mean_distance_from_an_empty_site_of_O_to_its_neighbours_Å": [2.399, 2.393, 2.388]}, "charge_0": {"change_in_formation_energy_meV": [-45, 0, 42], "mean_distance_from_an_empty_site_of_O_to_its_neighbours_Å": [1.892, 1.895, 1.897]}, "(+2/0)_between_different_centres_above_the_valence_band_eV": [2.55, 2.569, 2.587]}}, "run_times": ["HSE06 relaxation and search for lower states of the perfect supercell, in the DFT code (168 atoms): 39 s on one H100.", "HSE06 relaxation and search for lower states, in the DFT code (167 atoms): 31 s on one H100.", "HSE06 relaxations and searches for lower states under strain of the perfect supercell, in the DFT code, 3 runs (168 atoms): 62 to 110 s each on one H200.", "HSE06 relaxations and searches for lower states under strain, in the DFT code (167 atoms): 226 s on one H200.", "HSE06 relaxation and search for lower states, in the DFT code (167 atoms): 37 s on one H200.", "HSE06 relaxations and searches for lower states under strain, in the DFT code (167 atoms): 213 s on one H100.", "DD-r²SCAN relaxation and search for lower states of the perfect supercell, in the DFT code (168 atoms): 48 s on one H200.", "DD-r²SCAN relaxation and search for lower states, in the DFT code, 2 runs (167 atoms): 42 to 51 s each on one H200.", "r²SCAN relaxation and search for lower states of the perfect supercell, in the DFT code (168 atoms): 88 s on 16 vCPUs (AMD EPYC).", "r²SCAN relaxation and search for lower states, in the DFT code, 2 runs (167 atoms): 78 to 83 s each on 16 vCPUs (AMD EPYC)."]}